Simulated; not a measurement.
{"formula": "Tl2CaBr4", "space_group": "Pbam", "property": "Bader charges", "method": {"name": "r²SCAN+rVV10, with Bader's analysis of the density", "program": "our DFT code", "known_error": "In our tests on over 100 crystals, our DFT code's and VASP's mean charges of an element differed by 0.01 e in the median, and by about 0.3 e at most, in perchlorates, where our DFT code's match a calculation with all the electrons."}, "notes": ["Sites are numbered by element in the order of the structure's list, and are given only where an element's atoms differ by 0.05 e or more.", "A Bader charge is not an oxidation state: in a salt it's usually smaller, and in an alloy it also counts how the atoms share the space.", "Our own script averages the atoms' charges, and gives any maximum of the density on a bond between two like atoms of a non-metal or metalloid to those atoms.", "The values leave out spin–orbit coupling.", "The remaining notes are on the crystal's structure and ground state.", "Without spin–orbit coupling, the gap in r²SCAN+rVV10 of a halide of Tl or Pb is typically about 10% too narrow.", "With spin–orbit coupling a gap in r²SCAN+rVV10 is usually too narrow, so it needn't be nearer the real one than the gap without."], "values": {"mean_charges_e": {"Tl": 0.69, "Ca": 1.56, "Br": -0.74}, "charges_of_unlike_sites_e": {"Br1": -0.77, "Br2": -0.7}, "mean_basin_volumes_Å3": {"Tl": 32.2, "Ca": 13.8, "Br": 38.2}}, "structure": {"cell": {"a": 8.436, "b": 12.853, "c": 4.384}, "sites": [["Tl", "4g", 0.0841, 0.3235, 0], ["Ca", "2b", 0, 0, 0.5], ["Br", "4g", 0.2108, 0.0603, 0], ["Br", "4h", 0.1342, 0.7966, 0.5]], "relaxed_in": "r²SCAN+rVV10", "starting_structure": "a guess, made by putting other elements into another crystal's structure, and relaxing or resizing it with learned potentials"}, "ground_state": {"method": "r²SCAN+rVV10", "program": "our DFT code", "energy_above_hull_meV_per_atom": 14, "magnetic_order": "none"}, "notes_on_the_results": {"notes": ["The basins leave out 3% of the cell, where the density is under 0.001 electrons per bohr³."]}, "run_times": {"this_property": ["Our DFT code, r²SCAN+rVV10 single point with Bader charges (14 atoms, 72 k-points): 49 s on 4 vCPUs (Intel Xeon)."]}}